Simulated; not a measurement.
{"series": "CaSi2 (space group R-3m) with any excess held in solution", "what_changes": "the composition", "about": "These values are gathered from the members' own records, and the series may have further members that aren't given here. A pair of members is compared in the methods that have both. The methods disagree on it if two put it in opposite orders, each by more than any stated margin, and it's otherwise too close to tell if one is within that margin. Signs are counted likewise. A percentage is null where the mean size is within the margin. Agreement between methods doesn't show that they're right.", "quantities": [{"quantity": "the activation energy for carrying Ca through the bulk, in the direction where it's least, in eV", "methods_and_checks": ["Plane-wave DFT, on the structures of each member's meta-GGA, which began from a learned potential's search. PBEsol and RPBE are single points. An activation energy is the slope of the net transport's Arrhenius plot at 300 °C, with dilute defects in equilibrium, and includes their formation. In a compound a tracer's can be lower. This method missed its lab check. The main method differed from the measured values of 12 energies of vacancies' formation and migration by 12% on average; 5 elements' activation energies of self-diffusion by 3% on average; 5 elements' diffusion coefficients at high temperatures by a factor of 6.9 on average (all too low); 7 tracers' activation energies in compounds by 27% on average (5 too high); and 4 tracers' diffusion coefficients in compounds by a factor of 110 on average (all too low). Those are in Al, Co, Cu, Mo, MoSi2, Ni2Si, Ni3Al, NiAl, TiAl and W, and we found no firm value for Ru, Rh or Ir. Only the compounds' tracers were outside our limits. Compounds were taken as exactly stoichiometric, though a slight excess of one element can move their energies by more than these misses."], "members": [{"member": "0.2 at.% more Si", "note": "For the Ca vacancy: The potential's search left paths untried or unsettled that might be lower along c. For the Si antisite with a vacancy: The potential's search left paths untried or unsettled that might be lower. For the divacancy: The potential's search left paths untried or unsettled that might be lower.", "r²SCAN": 1.2, "PBEsol": 0.85, "RPBE": 1.1}, {"member": "stoichiometric", "note": "For the Ca vacancy: The potential's search left paths untried or unsettled that might be lower along c. For the Si vacancy: The potential's search left paths untried or unsettled that might be lower along c. One of its main hops, in some method, has a prefactor that is about a hundredfold or more from our hops' median. We haven't tested whether the harmonic approximation holds there, so what it carries may be far off. For the Si antisite with a vacancy: The potential's search left paths untried or unsettled that might be lower. For the divacancy: The potential's search left paths untried or unsettled that might be lower.", "r²SCAN": 2.21, "PBEsol": 2.18, "RPBE": 1.92}, {"member": "0.2 at.% more Ca", "note": "For the Si vacancy: The potential's search left paths untried or unsettled that might be lower along c. One of its main hops, in some method, has a prefactor that is about a hundredfold or more from our hops' median. We haven't tested whether the harmonic approximation holds there, so what it carries may be far off. For the Ca antisite with a vacancy: The potential's search left paths untried or unsettled that might be lower. From r²SCAN with 96 sites to r²SCAN with the 150 that are used, its barrier along c goes from 4.69 to 4.54 eV. That may come from the cell, or from a form or route that one search missed. One of its main hops, in some method, has a prefactor that is about a hundredfold or more from our hops' median. We haven't tested whether the harmonic approximation holds there, so what it carries may be far off.", "r²SCAN": 2.62, "PBEsol": 2.38, "RPBE": 2.97}], "agreement": {"margin": 0.05, "all methods": {"on_each_member's_sign": {"agree": 3, "disagree": 0}, "on_each_pair's_order": {"agree": 3, "disagree": 0}}, "PBEsol against r²SCAN": {"on_each_member's_sign": {"agree": 3, "disagree": 0}, "on_each_pair's_order": {"agree": 3, "disagree": 0}, "mean_difference": -0.207, "mean_absolute_difference_as_percent_of_the_mean_size": 10.3, "mean_absolute_difference_in_changes_between_members_as_percent_of_their_mean_size": 22.5}, "RPBE against r²SCAN": {"on_each_member's_sign": {"agree": 3, "disagree": 0}, "on_each_pair's_order": {"agree": 3, "disagree": 0}, "mean_difference": -0.0133, "mean_absolute_difference_as_percent_of_the_mean_size": 12.3, "mean_absolute_difference_in_changes_between_members_as_percent_of_their_mean_size": 45.1}}}, {"quantity": "the activation energy for carrying Si through the bulk, in the direction where it's least, in eV", "methods_and_checks": ["Plane-wave DFT, on the structures of each member's meta-GGA, which began from a learned potential's search. PBEsol and RPBE are single points. An activation energy is the slope of the net transport's Arrhenius plot at 300 °C, with dilute defects in equilibrium, and includes their formation. In a compound a tracer's can be lower. This method missed its lab check. The main method differed from the measured values of 12 energies of vacancies' formation and migration by 12% on average; 5 elements' activation energies of self-diffusion by 3% on average; 5 elements' diffusion coefficients at high temperatures by a factor of 6.9 on average (all too low); 7 tracers' activation energies in compounds by 27% on average (5 too high); and 4 tracers' diffusion coefficients in compounds by a factor of 110 on average (all too low). Those are in Al, Co, Cu, Mo, MoSi2, Ni2Si, Ni3Al, NiAl, TiAl and W, and we found no firm value for Ru, Rh or Ir. Only the compounds' tracers were outside our limits. Compounds were taken as exactly stoichiometric, though a slight excess of one element can move their energies by more than these misses."], "members": [{"member": "0.2 at.% more Si", "note": "For the Ca vacancy: The potential's search left paths untried or unsettled that might be lower along c. For the Si antisite with a vacancy: The potential's search left paths untried or unsettled that might be lower. For the divacancy: The potential's search left paths untried or unsettled that might be lower.", "r²SCAN": 1.35, "PBEsol": 1.41, "RPBE": 1.47}, {"member": "stoichiometric", "note": "For the Ca vacancy: The potential's search left paths untried or unsettled that might be lower along c. For the Si vacancy: The potential's search left paths untried or unsettled that might be lower along c. One of its main hops, in some method, has a prefactor that is about a hundredfold or more from our hops' median. We haven't tested whether the harmonic approximation holds there, so what it carries may be far off. For the Si antisite with a vacancy: The potential's search left paths untried or unsettled that might be lower. For the divacancy: The potential's search left paths untried or unsettled that might be lower.", "r²SCAN": 1.35, "PBEsol": 1.13, "RPBE": 1.07}, {"member": "0.2 at.% more Ca", "note": "For the Si vacancy: The potential's search left paths untried or unsettled that might be lower along c. One of its main hops, in some method, has a prefactor that is about a hundredfold or more from our hops' median. We haven't tested whether the harmonic approximation holds there, so what it carries may be far off. For the Ca antisite with a vacancy: The potential's search left paths untried or unsettled that might be lower. From r²SCAN with 96 sites to r²SCAN with the 150 that are used, its barrier along c goes from 4.69 to 4.54 eV. That may come from the cell, or from a form or route that one search missed. One of its main hops, in some method, has a prefactor that is about a hundredfold or more from our hops' median. We haven't tested whether the harmonic approximation holds there, so what it carries may be far off.", "r²SCAN": 0.62, "PBEsol": 0.35, "RPBE": 0.29}], "agreement": {"margin": 0.05, "all methods": {"on_each_member's_sign": {"agree": 3, "disagree": 0}, "on_each_pair's_order": {"agree": 2, "disagree": 0, "too_close_to_tell": 1}}, "PBEsol against r²SCAN": {"on_each_member's_sign": {"agree": 3, "disagree": 0}, "on_each_pair's_order": {"agree": 2, "disagree": 0, "too_close_to_tell": 1}, "mean_difference": -0.143, "mean_absolute_difference_as_percent_of_the_mean_size": 16.6, "mean_absolute_difference_in_changes_between_members_as_percent_of_their_mean_size": 45.2}, "RPBE against r²SCAN": {"on_each_member's_sign": {"agree": 3, "disagree": 0}, "on_each_pair's_order": {"agree": 2, "disagree": 0, "too_close_to_tell": 1}, "mean_difference": -0.163, "mean_absolute_difference_as_percent_of_the_mean_size": 22.0, "mean_absolute_difference_in_changes_between_members_as_percent_of_their_mean_size": 61.6}}}, {"quantity": "the activation energy for carrying whole formula units through the bulk, in the direction where it's least, in eV", "methods_and_checks": ["Plane-wave DFT, on the structures of each member's meta-GGA, which began from a learned potential's search. PBEsol and RPBE are single points. An activation energy is the slope of the net transport's Arrhenius plot at 300 °C, with dilute defects in equilibrium, and includes their formation. In a compound a tracer's can be lower. This method missed its lab check. The main method differed from the measured values of 12 energies of vacancies' formation and migration by 12% on average; 5 elements' activation energies of self-diffusion by 3% on average; 5 elements' diffusion coefficients at high temperatures by a factor of 6.9 on average (all too low); 7 tracers' activation energies in compounds by 27% on average (5 too high); and 4 tracers' diffusion coefficients in compounds by a factor of 110 on average (all too low). Those are in Al, Co, Cu, Mo, MoSi2, Ni2Si, Ni3Al, NiAl, TiAl and W, and we found no firm value for Ru, Rh or Ir. Only the compounds' tracers were outside our limits. Compounds were taken as exactly stoichiometric, though a slight excess of one element can move their energies by more than these misses."], "members": [{"member": "0.2 at.% more Si", "note": "For the Ca vacancy: The potential's search left paths untried or unsettled that might be lower along c. For the Si antisite with a vacancy: The potential's search left paths untried or unsettled that might be lower. For the divacancy: The potential's search left paths untried or unsettled that might be lower.", "r²SCAN": 1.38, "PBEsol": 1.3, "RPBE": 1.33}, {"member": "stoichiometric", "note": "For the Ca vacancy: The potential's search left paths untried or unsettled that might be lower along c. For the Si vacancy: The potential's search left paths untried or unsettled that might be lower along c. One of its main hops, in some method, has a prefactor that is about a hundredfold or more from our hops' median. We haven't tested whether the harmonic approximation holds there, so what it carries may be far off. For the Si antisite with a vacancy: The potential's search left paths untried or unsettled that might be lower. For the divacancy: The potential's search left paths untried or unsettled that might be lower.", "r²SCAN": 2.21, "PBEsol": 2.18, "RPBE": 1.92}, {"member": "0.2 at.% more Ca", "note": "For the Si vacancy: The potential's search left paths untried or unsettled that might be lower along c. One of its main hops, in some method, has a prefactor that is about a hundredfold or more from our hops' median. We haven't tested whether the harmonic approximation holds there, so what it carries may be far off. For the Ca antisite with a vacancy: The potential's search left paths untried or unsettled that might be lower. From r²SCAN with 96 sites to r²SCAN with the 150 that are used, its barrier along c goes from 4.69 to 4.54 eV. That may come from the cell, or from a form or route that one search missed. One of its main hops, in some method, has a prefactor that is about a hundredfold or more from our hops' median. We haven't tested whether the harmonic approximation holds there, so what it carries may be far off.", "r²SCAN": 2.62, "PBEsol": 2.38, "RPBE": 2.97}], "agreement": {"margin": 0.05, "all methods": {"on_each_member's_sign": {"agree": 3, "disagree": 0}, "on_each_pair's_order": {"agree": 3, "disagree": 0}}, "PBEsol against r²SCAN": {"on_each_member's_sign": {"agree": 3, "disagree": 0}, "on_each_pair's_order": {"agree": 3, "disagree": 0}, "mean_difference": -0.117, "mean_absolute_difference_as_percent_of_the_mean_size": 5.6, "mean_absolute_difference_in_changes_between_members_as_percent_of_their_mean_size": 16.9}, "RPBE against r²SCAN": {"on_each_member's_sign": {"agree": 3, "disagree": 0}, "on_each_pair's_order": {"agree": 3, "disagree": 0}, "mean_difference": 0.00333, "mean_absolute_difference_as_percent_of_the_mean_size": 11.1, "mean_absolute_difference_in_changes_between_members_as_percent_of_their_mean_size": 51.6}}}]}